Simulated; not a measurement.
{"formula": "Ba2CuGaS4", "space_group": "P2_1/m", "property": "effective masses", "method": {"name": "r²SCAN without spin–orbit coupling or phonons, as the bare bands' conductivity masses, averaged over each edge's carriers at 300 K", "program": "The DFT code and BoltzTraP2 26.3.1", "known_error": "In our tests against HSE06 with spin–orbit coupling, r²SCAN's mean masses were 8% off for the electrons of 12 semiconductors and 13% off for the holes of nine, which were mostly too light."}, "notes": ["A carrier's mass is the harmonic mean over directions.", "The distance to the next band is the least at one k-point, among the states within 0.1 eV of the edge.", "Coordinates of k are in the reciprocal axes of the conventional cell.", "The remaining notes are on the crystal's structure and ground state.", "r²SCAN puts Cu's and Ag's filled d levels too high, so such a compound's gap is typically 0.6 to 1.1 eV too narrow, and can close."], "structure": {"cell": {"a": 7.243, "b": 6.963, "c": 8.046, "beta": 106.23}, "sites": [["Ba", "2e", 0.2429, 0.25, 0.4377], ["Ba", "2e", 0.2555, 0.25, 0.9369], ["Cu", "2e", 0.737, 0.25, 0.3087], ["Ga", "2e", 0.7129, 0.25, 0.8024], ["S", "2e", 0.891, 0.25, 0.0917], ["S", "2e", 0.8915, 0.25, 0.6032], ["S", "4f", 0.4933, 0.003, 0.2513]], "relaxed_in": "r²SCAN", "starting_structure": "a guess, made by putting other elements into another crystal's structure, and relaxing or resizing it with learned potentials"}, "values": {"electron_mass_mₑ": 0.44, "electron_masses_by_direction_mₑ": {"along c": 0.3, "normal to the bc plane": 0.48, "along b": 0.77}, "electron_density_of_states_mass_mₑ": 0.46, "effective_density_of_conduction_states_at_300_K_per_cm3": 7.9e+18, "conduction_bottom_at": "zone-boundary point k = (0.5, 0, 0)", "distance_to_the_next_conduction_band_eV": 0.43, "hole_mass_mₑ": 1.4, "hole_masses_by_direction_mₑ": {"along b": 0.61, "at 9° from c": 3.9, "at 9° from the normal to the bc plane": 5.6}, "hole_density_of_states_mass_mₑ": 2.0, "effective_density_of_valence_states_at_300_K_per_cm3": 7.2e+19, "valence_top_at": "Γ", "distance_to_the_next_valence_band_eV": 0.07}, "ground_state": {"method": "r²SCAN", "program": "dft", "energy_above_hull_meV_per_atom": 7, "magnetic_order": "none"}, "run_times": {"this_property": ["r²SCAN single point with band energies, 6 runs (16 atoms, 24 k-points): from 10 s (bands at 48 k-points) to 29 s (bands at 320 k-points) on 16 vCPUs (AMD EPYC), summing to 2.0 min.", "BoltzTraP2, band interpolation and Boltzmann transport (16 atoms, 7 bands, 589 irreducible k-points): 25 s on 4 vCPUs (AMD EPYC).", "Together these used 34 vCPU-minutes."]}}